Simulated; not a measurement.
{"material": "R3m NiS(11-20) on P3₁21 Te(10-10)", "family": "metals on semiconductors and insulators", "design": {"substrate": "Te", "film": "NiS", "fit": 1}, "method": "One abrupt interface between two stoichiometric slabs in vacuum, at 0 K, with the film strained to the substrate. Each crystal was relaxed beforehand in r²SCAN+rVV10 in VASP. The learned potential PET-MAD ranked its faces and endings, and with D3 chose the arrangement, and but for a ferromagnet set the film's thinning and inner displacements and each slab's far face, which DFT holds as they are. r²SCAN+rVV10 in our DFT code (PAW, 480 eV, dipole correction) relaxed up to 6 Å on each side of the interface, and the same atoms of each slab alone, for up to three pairs of endings. The values are those of the pair with the highest work of separation less what its two cuts cost in the potential. Band edges are those of the unstrained bulk crystals in HSE06, plus any spin–orbit shift from r²SCAN in VASP, lined up by the atoms' potentials in each slab's middle, and followed to the interface along any field there.", "check_against_measurements": {"summary": "The barriers were compared with published measurements on 249 pairs, whatever face was measured and with a pair's two barriers related by its measured gap, and were 0.45 eV off for electrons and 0.53 for holes (root mean square), with the largest misses on wide gaps. Their differences between two substrates under one metal beat predicting none, though for electrons only narrowly without the gaps of over 5 eV, but those between two metals on one substrate didn't: they were 0.44 eV off against 0.38, though 70% of those measured at 0.2 eV or more had the right sign. The works were compared with those of 62 pairs, mostly from liquid drops on ceramics or glass and then raised by 28% (the median by which the solid metals' calculated surface energies exceed their liquids' measured surface tensions), and were 0.76 J/m² too high on average, most of all on nitrides, SiC and diamond, and their differences were worse than predicting none (1.04 against 0.54 J/m²). The dipole is unchecked. Where two metals' barriers were calculated to differ by 0.65 eV or more, the measured difference was typically a third of that, so a ranking of metals is the calculation's, and may not hold in real contacts. The 25 electron barriers that were calculated at 0.6 eV or less, with 1.5 eV or more for holes, were 0.5 eV too low on average. About a fifth of the library was added after this comparison: most of its magnets, ordered alloys and semimetals, every crystal of over 24 atoms, and those with Pr, Nd or a noble gas. Eleven electron barriers with those metals, seven of them Cr's, were then 0.77 eV off, or 0.43 without Cr on BN, which was 2.2 eV too low. Three more were stopped unfinished.", "properties": {"electron barrier": {"bar": "missed, with an error in a change of substrate of 0.63 eV, against a bar of 0.40 and 1.31 for predicting no change", "least_change_taken_as_resolved": "0.65 eV"}, "hole barrier": {"bar": "missed, with an error in a change of substrate of 0.80 eV, against a bar of 0.40 and 1.71 for predicting no change", "least_change_taken_as_resolved": "0.8 eV"}}, "failed": {"a barrier's change between two metals on one substrate": "an error of 0.44 eV, against a bar of 0.40 and 0.38 for predicting no change", "work of separation": "an error in a change of 1.04 J/m², against a bar of 0.45 and 0.54 for predicting no change"}}, "known_limit": "Against measurements of liquid metals on crystals with a gap, this method's works of separation did worse than predicting no change. They are those of ideal, clean faces, and can be many times the measured ones, above all on diamond, SiC and nitrides. Where a line on other endings gives only their values, their warnings weren't printed. Such an ending may have a field, charge in its bands, next to no gap or rearranged atoms, as about half of those in a test of junctions did.", "warnings": ["Nothing tests whether the two crystals would react, or whether this interface could be grown. Other faces, endings or oxygen contents can give very different values."], "caution": "Some of these results are doubtful; see the notes after them.", "substrate": {"formula": "Te", "space_group": "P3_121", "lattice_lengths_A": [4.467, 4.467, 5.95], "face": "(10-10)", "cells_in_the_ending": 1, "outer_planes_before_relaxing": "Te, Te at 1.0 Å, Te at 2.1 Å", "hse06_gap_eV": 0.41, "spin_orbit_coupling_included": true, "bare_ionisation_energy_eV": 4.7, "bare_electron_affinity_eV": 4.29}, "film": {"formula": "NiS", "space_group": "R3m", "lattice_lengths_A": [9.471, 9.471, 3.118], "face": "(11-20)", "cells_in_the_ending": 1, "outer_planes_before_relaxing": "S, Ni at 0.3 Å, NiS at 1.6 Å, Ni at 2.8 Å", "bare_work_function_eV": 5.42}, "fit": "6 cells of NiS(11-20) on 4 of Te(10-10), with [1-102] along [0001], in 106.3 Å² and 180 atoms; the film is strained by +4.3% and −0.4% in the plane and −1.2% along its normal", "values": {"electron_barrier_eV": 0.46, "hole_barrier_eV": -0.05, "work_of_separation_J_per_m2": 0.46, "shortest_distance_across_A": 2.52, "interface_dipole_eV": 0.67}, "standard_errors": {"electron_barrier_eV": 0.2, "hole_barrier_eV": 0.2}, "definitions": {"electron_barrier_eV": "The substrate's conduction edge less the Fermi level.", "hole_barrier_eV": "The Fermi level less the substrate's valence edge.", "work_of_separation_J_per_m2": "The energy to part the interface into two relaxed slabs, with the film still strained.", "shortest_distance_across_A": "The shortest distance between an atom of the substrate and one of the film.", "interface_dipole_eV": "How far joining raises the film's levels against the substrate's, from where a common vacuum level puts them.", "standard_errors": "Rough allowances for tied endings, a field in a slab or charge in r²SCAN's bands. They aren't statistical, and leave out the method's own error."}, "search": ["the learned potential PET-MAD, with D3's dispersion, relaxed 96 placings of 3 pairs of endings, and has a work of separation of 0.56 J/m² for this one", "Te ends, before relaxing and in one cell of its face, in Te, Te at 1.0 Å, Te at 2.1 Å", "NiS ends, before relaxing and in one cell of its face, in S, Ni at 0.3 Å, NiS at 1.6 Å, Ni at 2.8 Å"], "other_endings": ["in the same DFT with NiS ending in Ni, S at 0.3 Å, S at 1.9 Å, Ni at 2.2 Å, which ranks 0.34 J/m² behind: electron barrier 0.54 eV, hole barrier −0.13 eV, dipole +0.84 eV and work of separation 0.29 J/m²", "in the same DFT with NiS ending in NiS, Ni at 1.2 Å, S at 1.6 Å, which ranks 0.42 J/m² behind: electron barrier 0.39 eV, hole barrier 0.02 eV, dipole +0.75 eV and work of separation 0.10 J/m²"], "bonding": "shortest distance across 2.52 Å (Ni–Te, the film's atom first); contacts within 1.17 times their covalent radii and 0.7 Å of both atoms' shortest: Ni–Te 4.7 per nm² at 2.52–2.67 Å", "structure": {"cell_A": [[0.0, 5.95, 0.0], [-17.866, 0.0, 0.0], [0.0, 0.0, 50.4]], "symbols": "Te Te Te Te Te Te Te Te Te Te Te Te Te Te Te Te Te Te Te Te Te Te Te Te Te Te Te Te Te Te Te Te Te Te Te Te Te Te Te Te Te Te Te Te Te Te Te Te Te Te Te Te Te Te Te Te Te Te Te Te Te Te Te Te Te Te Te Te Te Te Te Te S Ni Ni S Ni S S Ni Ni S Ni S S Ni Ni S Ni S S Ni Ni S Ni S S Ni Ni S Ni S S Ni Ni S Ni S S Ni Ni S Ni S S Ni Ni S Ni S S Ni Ni S Ni S S Ni Ni S Ni S S Ni Ni S Ni S S Ni Ni S Ni S S Ni Ni S Ni S S Ni Ni S Ni S S Ni Ni S Ni S S Ni Ni S Ni S S Ni Ni S Ni S S Ni Ni S Ni S", "substrate_atoms": 72, "positions_from_the_learned_potential_A": [[-10.65, 5.84, 7.05], [-12.33, 1.9, 7.96], [-10.58, 3.88, 9.08], [-12.83, 5.94, 10.97], [-10.12, 1.98, 11.99], [-12.81, 3.97, 13.01], [-10.57, 0.0, 14.83], [-12.35, 1.98, 15.85], [-10.57, 3.97, 16.88], [-12.81, 0.0, 18.7], [-10.12, 1.98, 19.72], [-12.81, 3.97, 20.75], [-10.57, 0.0, 22.56], [-12.35, 1.98, 23.59], [-10.53, 3.98, 24.65], [-12.66, 5.22, 26.5], [-10.72, 1.81, 27.32], [-13.34, 2.98, 28.91], [-6.18, 5.84, 7.05], [-7.86, 1.9, 7.96], [-6.12, 3.88, 9.08], [-8.36, 5.94, 10.97], [-5.65, 1.98, 11.99], [-8.34, 3.97, 13.01], [-6.11, 0.0, 14.83], [-7.88, 1.98, 15.85], [-6.11, 3.97, 16.88], [-8.34, 0.0, 18.7], [-5.65, 1.98, 19.72], [-8.34, 3.97, 20.75], [-6.11, 0.0, 22.56], [-7.88, 1.98, 23.59], [-6.22, 4.04, 24.71], [-8.55, 0.18, 26.64], [-6.63, 2.43, 27.59], [-9.36, 3.86, 28.74], [-1.72, 5.84, 7.05], [-3.4, 1.9, 7.96], [-1.65, 3.88, 9.08], [-3.89, 5.94, 10.97], [-1.18, 1.98, 11.99], [-3.87, 3.97, 13.01], [-1.64, 0.0, 14.83], [-3.42, 1.98, 15.85], [-1.64, 3.97, 16.88], [-3.87, 0.0, 18.7], [-1.18, 1.98, 19.72], [-3.87, 3.97, 20.75], [-1.64, 0.0, 22.56], [-3.42, 1.98, 23.59], [-1.72, 4.02, 24.65], [-4.52, 0.66, 26.79], [-1.01, 0.81, 28.72], [-5.26, 4.86, 28.84], [-15.12, 5.84, 7.05], [-16.8, 1.9, 7.96], [-15.05, 3.88, 9.08], [-17.29, 5.94, 10.97], [-14.58, 1.98, 11.99], [-17.27, 3.97, 13.01], [-15.04, 0.0, 14.83], [-16.82, 1.98, 15.85], [-15.04, 3.97, 16.88], [-17.27, 0.0, 18.7], [-14.58, 1.98, 19.72], [-17.27, 3.97, 20.75], [-15.04, 0.0, 22.56], [-16.82, 1.98, 23.59], [-15.01, 3.92, 24.61], [-17.43, 5.22, 26.91], [-14.89, 1.0, 27.11], [-16.28, 2.28, 29.2], [-4.6, 2.88, 43.35], [-3.55, 4.82, 42.76], [-3.02, 2.67, 41.7], [-2.43, 0.51, 41.86], [-3.88, 4.62, 40.35], [-4.65, 2.58, 40.14], [-1.73, 0.61, 38.56], [-3.9, 1.68, 38.23], [-3.11, 5.55, 37.0], [-5.72, 2.28, 37.0], [-3.9, 1.68, 35.77], [-1.73, 0.61, 35.41], [-4.7, 2.55, 33.89], [-3.86, 4.61, 33.54], [-3.13, 2.53, 32.29], [-2.7, 0.28, 32.17], [-3.88, 4.55, 31.07], [-4.81, 2.42, 30.78], [-7.58, 1.89, 43.35], [-6.52, 3.83, 42.76], [-6.0, 1.67, 41.7], [-5.41, 5.47, 41.86], [-6.86, 3.62, 40.35], [-7.63, 1.59, 40.14], [-4.71, 5.56, 38.56], [-6.88, 0.69, 38.23], [-6.09, 4.55, 37.0], [-8.69, 1.29, 37.0], [-6.88, 0.69, 35.77], [-4.69, 5.55, 35.43], [-7.72, 1.59, 33.91], [-6.86, 3.63, 33.61], [-6.14, 1.49, 32.36], [-5.66, 5.21, 32.34], [-6.73, 3.56, 31.19], [-7.75, 1.52, 30.76], [-10.56, 0.9, 43.35], [-9.5, 2.84, 42.76], [-8.98, 0.68, 41.7], [-8.38, 4.48, 41.86], [-9.84, 2.63, 40.35], [-10.61, 0.6, 40.14], [-7.69, 4.57, 38.56], [-9.86, 5.65, 38.23], [-9.07, 3.56, 37.0], [-11.67, 0.3, 37.0], [-9.86, 5.65, 35.77], [-7.68, 4.57, 35.44], [-10.69, 0.63, 33.87], [-9.86, 2.68, 33.53], [-9.12, 0.58, 32.3], [-8.59, 4.29, 32.28], [-9.65, 2.69, 31.09], [-10.75, 0.73, 30.67], [-13.53, 5.86, 43.35], [-12.48, 1.84, 42.76], [-11.96, 5.64, 41.7], [-11.36, 3.49, 41.86], [-12.82, 1.64, 40.35], [-13.59, 5.56, 40.14], [-10.67, 3.58, 38.56], [-12.83, 4.65, 38.23], [-12.05, 2.57, 37.0], [-14.65, 5.26, 37.0], [-12.83, 4.66, 35.77], [-10.66, 3.59, 35.42], [-13.63, 5.59, 33.87], [-12.78, 1.7, 33.55], [-12.06, 5.6, 32.27], [-11.54, 3.37, 32.16], [-12.74, 1.75, 31.09], [-13.74, 5.69, 30.7], [-16.51, 4.86, 43.35], [-15.46, 0.85, 42.76], [-14.94, 4.65, 41.7], [-14.34, 2.5, 41.86], [-15.79, 0.65, 40.35], [-16.57, 4.57, 40.14], [-13.64, 2.59, 38.56], [-15.81, 3.66, 38.23], [-15.03, 1.58, 37.0], [-17.63, 4.26, 37.0], [-15.81, 3.67, 35.77], [-13.63, 2.6, 35.43], [-16.63, 4.58, 33.88], [-15.81, 0.7, 33.58], [-15.03, 4.62, 32.32], [-14.55, 2.36, 32.33], [-15.71, 0.77, 31.16], [-16.71, 4.64, 30.79], [-1.62, 3.87, 43.35], [-0.57, 5.81, 42.76], [-0.05, 3.66, 41.7], [-17.32, 1.5, 41.86], [-0.91, 5.61, 40.35], [-1.68, 3.58, 40.14], [-16.62, 1.6, 38.56], [-0.92, 2.67, 38.23], [-0.14, 0.59, 37.0], [-2.74, 3.27, 37.0], [-0.92, 2.67, 35.77], [-16.62, 1.61, 35.44], [-1.76, 3.58, 33.87], [-0.95, 5.64, 33.51], [-0.2, 3.57, 32.3], [-17.6, 1.32, 32.29], [-0.85, 5.63, 31.05], [-1.87, 3.58, 30.67]], "relaxed_positions_A": [[-10.65, 5.84, 7.05], [-12.33, 1.9, 7.96], [-10.58, 3.88, 9.08], [-12.83, 5.94, 10.97], [-10.12, 1.98, 11.99], [-12.81, 3.97, 13.01], [-10.57, 0.0, 14.83], [-12.35, 1.98, 15.85], [-10.57, 3.97, 16.88], [-12.81, 0.0, 18.7], [-10.12, 1.98, 19.72], [-12.81, 3.97, 20.75], [-10.57, 0.0, 22.56], [-12.35, 1.98, 23.59], [-10.53, 3.95, 24.63], [-12.66, 5.24, 26.5], [-10.68, 1.82, 27.29], [-13.26, 2.99, 28.95], [-6.18, 5.84, 7.05], [-7.86, 1.9, 7.96], [-6.12, 3.88, 9.08], [-8.36, 5.94, 10.97], [-5.65, 1.98, 11.99], [-8.34, 3.97, 13.01], [-6.11, 0.0, 14.83], [-7.88, 1.98, 15.85], [-6.11, 3.97, 16.88], [-8.34, 0.0, 18.7], [-5.65, 1.98, 19.72], [-8.34, 3.97, 20.75], [-6.11, 0.0, 22.56], [-7.88, 1.98, 23.59], [-6.23, 4.05, 24.7], [-8.58, 0.12, 26.6], [-6.4, 2.44, 27.58], [-9.31, 3.86, 28.72], [-1.72, 5.84, 7.05], [-3.4, 1.9, 7.96], [-1.65, 3.88, 9.08], [-3.89, 5.94, 10.97], [-1.18, 1.98, 11.99], [-3.87, 3.97, 13.01], [-1.64, 0.0, 14.83], [-3.42, 1.98, 15.85], [-1.64, 3.97, 16.88], [-3.87, 0.0, 18.7], [-1.18, 1.98, 19.72], [-3.87, 3.97, 20.75], [-1.64, 0.0, 22.56], [-3.42, 1.98, 23.59], [-1.71, 4.02, 24.63], [-4.44, 0.62, 26.69], [-0.98, 0.75, 28.72], [-5.17, 4.85, 28.84], [-15.12, 5.84, 7.05], [-16.8, 1.9, 7.96], [-15.05, 3.88, 9.08], [-17.29, 5.94, 10.97], [-14.58, 1.98, 11.99], [-17.27, 3.97, 13.01], [-15.04, 0.0, 14.83], [-16.82, 1.98, 15.85], [-15.04, 3.97, 16.88], [-17.27, 0.0, 18.7], [-14.58, 1.98, 19.72], [-17.27, 3.97, 20.75], [-15.04, 0.0, 22.56], [-16.82, 1.98, 23.59], [-15.02, 3.93, 24.59], [-17.37, 5.23, 26.89], [-14.86, 1.01, 27.07], [-16.22, 2.26, 29.2], [-4.6, 2.89, 43.34], [-3.55, 4.82, 42.76], [-3.03, 2.67, 41.69], [-2.43, 0.52, 41.85], [-3.88, 4.62, 40.35], [-4.66, 2.59, 40.13], [-1.73, 0.61, 38.56], [-3.9, 1.68, 38.22], [-3.12, 5.55, 36.99], [-5.72, 2.29, 36.99], [-3.9, 1.69, 35.76], [-1.73, 0.62, 35.4], [-4.7, 2.58, 33.89], [-3.85, 4.64, 33.53], [-3.12, 2.54, 32.31], [-2.69, 0.29, 32.18], [-3.83, 4.55, 31.08], [-4.79, 2.4, 30.79], [-7.58, 1.89, 43.34], [-6.52, 3.83, 42.76], [-6.0, 1.68, 41.69], [-5.41, 5.48, 41.85], [-6.86, 3.63, 40.35], [-7.63, 1.6, 40.13], [-4.71, 5.57, 38.56], [-6.88, 0.69, 38.22], [-6.09, 4.56, 36.99], [-8.7, 1.29, 36.99], [-6.88, 0.7, 35.76], [-4.7, 5.57, 35.41], [-7.7, 1.61, 33.9], [-6.83, 3.64, 33.58], [-6.13, 1.49, 32.35], [-5.64, 5.23, 32.28], [-6.72, 3.55, 31.17], [-7.77, 1.55, 30.73], [-10.56, 0.9, 43.34], [-9.5, 2.84, 42.76], [-8.98, 0.69, 41.69], [-8.38, 4.48, 41.85], [-9.84, 2.64, 40.35], [-10.61, 0.61, 40.13], [-7.69, 4.58, 38.56], [-9.86, 5.65, 38.22], [-9.07, 3.57, 36.99], [-11.67, 0.3, 36.99], [-9.86, 5.65, 35.76], [-7.68, 4.58, 35.42], [-10.66, 0.64, 33.87], [-9.81, 2.68, 33.53], [-9.09, 0.58, 32.3], [-8.58, 4.3, 32.24], [-9.67, 2.67, 31.09], [-10.76, 0.7, 30.66], [-13.53, 5.86, 43.34], [-12.48, 1.85, 42.76], [-11.96, 5.65, 41.69], [-11.36, 3.49, 41.85], [-12.82, 1.64, 40.35], [-13.59, 5.56, 40.13], [-10.67, 3.59, 38.56], [-12.83, 4.66, 38.22], [-12.05, 2.58, 36.99], [-14.65, 5.26, 36.99], [-12.83, 4.66, 35.76], [-10.66, 3.6, 35.41], [-13.61, 5.61, 33.87], [-12.76, 1.71, 33.55], [-12.04, 5.6, 32.27], [-11.54, 3.37, 32.2], [-12.72, 1.73, 31.1], [-13.73, 5.67, 30.71], [-16.51, 4.87, 43.34], [-15.46, 0.86, 42.76], [-14.94, 4.65, 41.69], [-14.34, 2.5, 41.85], [-15.8, 0.65, 40.35], [-16.57, 4.57, 40.13], [-13.64, 2.59, 38.56], [-15.81, 3.67, 38.22], [-15.03, 1.58, 36.99], [-17.63, 4.27, 36.99], [-15.81, 3.67, 35.76], [-13.63, 2.61, 35.42], [-16.62, 4.6, 33.88], [-15.8, 0.72, 33.57], [-15.02, 4.61, 32.32], [-14.54, 2.37, 32.32], [-15.7, 0.76, 31.16], [-16.69, 4.65, 30.78], [-1.62, 3.88, 43.34], [-0.57, 5.82, 42.76], [-0.05, 3.66, 41.69], [-17.32, 1.51, 41.85], [-0.91, 5.61, 40.35], [-1.68, 3.58, 40.13], [-16.62, 1.6, 38.56], [-0.92, 2.68, 38.22], [-0.14, 0.59, 36.99], [-2.74, 3.28, 36.99], [-0.92, 2.68, 35.76], [-16.62, 1.62, 35.42], [-1.75, 3.59, 33.88], [-0.93, 5.66, 33.51], [-0.18, 3.58, 32.31], [-17.59, 1.32, 32.27], [-0.84, 5.63, 31.05], [-1.83, 3.56, 30.69]], "largest_force_eV_per_A": 0.037}, "notes_on_the_results": {"warnings": ["The Fermi level has reached r²SCAN's own valence band, whose carriers hold it back, so the barriers are less sure. The edges are read just behind the relaxed atoms.", "A negative barrier's size isn't reliable, since the edges were corrected after the charge had settled, and the k-mesh misses the band's extremum. It means that there is little or no barrier, and that the other is about the gap.", "The interface has rearranged, moving an atom of Te in Te by 2.1 Å. The work includes that, and another search could end elsewhere."]}, "run_times": ["structure search with the learned potential PET-MAD and D3 (180 atoms): 720 s on 16 vCPUs (AMD EPYC).", "r²SCAN+rVV10 potentials and edges of a bulk crystal in our DFT code (3 atoms): 4 s on 16 vCPUs (AMD EPYC).", "HSE06 band edges of a bulk crystal in our DFT code (3 atoms): 7 s on 16 vCPUs (AMD EPYC).", "r²SCAN+rVV10 relaxation of a slab in our DFT code, 7 runs (72 to 180 atoms): 115 to 1,977 s each on 16 vCPUs (AMD EPYC, Intel Xeon).", "r²SCAN+rVV10 single point of a slab in our DFT code, 7 runs (72 to 180 atoms): 94 to 709 s each on 16 vCPUs (AMD EPYC, Intel Xeon)."]}